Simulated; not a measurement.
{"property": "how strain changes a point defect's energies", "host": "4H-SiC", "formula": "SiC", "defect": "As on a site of Si paired with O on a site of C", "symbol": "As_Si–O_C", "method": "Plane-wave PAW DFT, in a supercell of 400 sites with one k-point at Γ, Gaussian smearing of 0.01 eV and no symmetry, at 0 K and without vibrations, dispersion or spin–orbit coupling. Each charge starts from its own lowest site, structure and spin, which a search of many sites, rebonded shapes and random moves had found in r²SCAN and HSE06, without strain and with an older build. HSE06 relaxed the atoms to 0.005 eV/Å without strain, and to 0.01 at each strain of the series. DD-r²SCAN and r²SCAN each moved the atoms again, without strain. Each method has its own lattice and elastic constants, and its cutoff's middle is 510 eV in HSE06, 570 eV in DD-r²SCAN and 570 eV in r²SCAN. DD-r²SCAN is a dielectric-dependent global hybrid on r²SCAN, whose 15.1% of exact exchange is the inverse of r²SCAN's optical permittivity. G₀W₀ gives only the slope of the host's gap, on r²SCAN's orbitals and lattice and among 6×6×2 k-points. Each relaxed cell was searched for lower electronic states, with an open shell's net spin held. A strained one starts from the unstrained structure and magnetic order, so another form may come lower under strain. Dipoles come from the stress less the perfect supercell's, averaged over the defect's own symmetry. Charged formation energies have Kumagai and Oba's correction, with r²SCAN's static permittivity and its slope in the strain. Their dipoles take the band edge's own slope, in place of the program's estimated offset.", "known_error": "Against measurements, and as a share of their mean size, HSE06 missed the volumes of 12 dopants in Si, Ge, GaAs and diamond by 20% on average, the pressure shifts of 16 levels in Si, Ge, GaAs and InP by 19%, and the traceless dipoles of 6 defects in Si and diamond by 26%, with every clear sign right. Most of those levels' shifts are largely the band's own. No other host was checked, and so no oxide or nitride.", "definitions": "Strain and stress are positive in tension. The conventional cell's a lies along x and its b in the plane of x and y, and tensors are listed as xx, yy, zz, yz, xz and xy. The elastic dipole is minus the formation energy's slope in the strain, with the atoms' chemical potentials fixed. The relaxation volume is that energy's slope in the pressure, where 1 Å³ is 6.24 meV/GPa. It's the crystal's change of volume at a fixed number of sites. An atom's listed neighbours are only its nearest, and may leave out bonds that are over about a tenth longer. A charged defect's values depend on where its electrons go, and have the Fermi level tied to the valence band's top unless they name the conduction band. Where a strain splits either edge, dipoles and slopes take its mean, while the series takes the highest valence state and the lowest conduction one. Under biaxial strain the crystal is a film on the named plane with a free face, and under uniaxial stress a bar along the named direction with free sides, both by linear elasticity. Slopes are for the printed orientation under each equivalent plane or direction. The series takes at each sign the one that lowers the energy most, as if the defect could turn. Each charge is oriented and turned by itself, so the difference of two charges' printed slopes needn't be a level's. The values hold only for the printed form and its copies under the host's symmetry. Any form on an unlike site or along an unlike bond (basal instead of along c, or the reverse) wasn't strained, though it can lie close in energy and have slopes of the other sign.", "notes": ["At the charge +3: In the search this pair lay above its separated parts at every Fermi level, so it isn't bound, and would last only while they can't move."], "host_crystal": {"space_group": "P6_3mc", "a_b_c_Å": {"HSE06": [3.073, 3.073, 10.056], "DD-r²SCAN": [3.069, 3.069, 10.048], "r²SCAN": [3.078, 3.078, 10.077]}, "volume_per_atom_Å3": {"HSE06": 10.28, "DD-r²SCAN": 10.25, "r²SCAN": 10.33}, "bulk_modulus_GPa": {"HSE06": 232, "DD-r²SCAN": 235, "r²SCAN": 227}, "elastic_constants_in_HSE06_GPa": {"C11": 528, "C12": 115, "C13": 57, "C33": 577, "C44": 171, "C66": 207}, "band_gap_eV": {"HSE06": 3.15, "DD-r²SCAN": 3.51, "r²SCAN": 2.61}, "gap_under_pressure_meV_per_GPa": {"HSE06": 2.3, "DD-r²SCAN": 3.0, "r²SCAN": 2.3, "G₀W₀": 4.4}, "dipole_to_add_per_unit_charge_for_the_conduction_band_in_HSE06_eV": [-2.6, -2.6, 6.8, 0.0, 0.0, 0.0]}, "states": [{"charge": 3, "net_spin_μB": 0, "structure_in_HSE06": {"point_group_within_0.1_Å": "3m", "in_words": "One As has 3 C at 1.85 Å, and lies 0.24 Å from a site of Si, which in the perfect crystal has 4 neighbours at a mean 1.89 Å. One O has 3 Si at 1.95 Å and 1 As at 2.27 Å, and lies on a site of C, which in the perfect crystal has 4 neighbours at a mean 1.88 Å.", "nearest_atoms_Å": ["As 0.00 0.00 -1.14", "O 0.00 0.00 1.14", "C 1.57 -0.91 -1.53", "C 0.00 1.81 -1.53", "C -1.57 -0.91 -1.53", "Si 1.62 -0.93 1.68", "Si -1.62 -0.93 1.68", "Si 0.00 1.87 1.68"]}, "Bader_charges_and_volumes_in_HSE06": "As +1.48 e and 11.5 Å³; O -1.60 e and 12.6 Å³; the perfect host's C -2.87 e and 16.3 Å³; the perfect host's Si +2.87 e and 4.3 Å³", "elastic_dipole_eV": {"HSE06": [5.3, 5.3, -3.1, 0.0, 0.0, 0.0], "DD-r²SCAN": [4.9, 4.9, -2.4, 0.0, 0.0, 0.0], "r²SCAN": [5.7, 5.7, -1.2, 0.0, 0.0, 0.0]}, "relaxation_volume_Å3": {"HSE06": 1.7, "DD-r²SCAN": 1.7, "r²SCAN": 2.4}, "relaxation_volume_with_the_Fermi_level_at_the_conduction_band_Å3": {"HSE06": 2.8, "DD-r²SCAN": 3.1, "r²SCAN": 3.5}, "slopes_of_the_formation_energy": {"meV_per_%_of_biaxial_strain": {"(0 0 1)": {"HSE06": -112, "DD-r²SCAN": -102, "r²SCAN": -117}}, "meV_per_%_of_strain_under_uniaxial_stress": {"[1 0 0], [1 1 0], [0 1 0]": {"HSE06": -44, "DD-r²SCAN": -41, "r²SCAN": -47}}}}, {"charge": 2, "net_spin_μB": 1, "structure_in_HSE06": {"point_group_within_0.04_Å": "m", "in_words": "One O has 3 Si at 1.84 to 1.85 Å, and lies 0.47 Å from a site of C, which in the perfect crystal has 4 neighbours at a mean 1.88 Å. One As has 3 C at 1.89 Å, and lies 0.22 Å from a site of Si, which in the perfect crystal has 4 neighbours at a mean 1.88 Å. The largest moments, in μB, are 0.42 on As.", "nearest_atoms_Å": ["O 0.00 -1.20 -0.44", "As 0.00 1.20 0.44", "Si 0.00 -0.85 -2.25", "Si -1.58 -1.75 0.34", "Si 1.58 -1.75 0.34", "C -1.59 1.96 -0.27", "C 1.59 1.96 -0.27", "C 0.00 1.05 2.33"]}, "Bader_charges_and_volumes_in_HSE06": "O -1.70 e and 12.3 Å³; As +1.14 e and 13.1 Å³", "elastic_dipole_eV": {"HSE06": [3.3, 16.0, -5.1, 4.7, 0.0, 0.0], "DD-r²SCAN": [3.0, 16.2, -5.3, 4.9, 0.0, 0.0], "r²SCAN": [3.7, 16.4, -4.7, 4.6, 0.0, 0.0]}, "relaxation_volume_Å3": {"HSE06": 3.2, "DD-r²SCAN": 3.1, "r²SCAN": 3.6}, "relaxation_volume_with_the_Fermi_level_at_the_conduction_band_Å3": {"HSE06": 3.9, "DD-r²SCAN": 4.1, "r²SCAN": 4.3}, "slopes_of_the_formation_energy": {"meV_per_%_of_biaxial_strain": {"(0 0 1)": {"HSE06": -202, "DD-r²SCAN": -202, "r²SCAN": -209}}, "meV_per_%_of_strain_under_uniaxial_stress": {"[1 0 0]": {"HSE06": -3, "DD-r²SCAN": -1, "r²SCAN": -8}, "[1 1 0], [0 1 0]": {"HSE06": -118, "DD-r²SCAN": -120, "r²SCAN": -122}}}}, {"charge": 1, "net_spin_μB": 0, "structure_in_HSE06": {"point_group_within_0.1_Å": "m", "in_words": "One O has 3 Si at 1.78 to 1.82 Å, and lies 0.71 Å from a site of C, which in the perfect crystal has 4 neighbours at a mean 1.88 Å. One As has 3 C at 1.94 to 1.95 Å, and lies on a site of Si, which in the perfect crystal has 4 neighbours at a mean 1.88 Å.", "nearest_atoms_Å": ["O -1.06 0.61 -0.48", "As 1.06 -0.61 0.48", "Si -0.59 0.34 -2.18", "Si -2.14 -0.57 0.39", "Si -0.58 2.14 0.39", "C 1.10 -0.64 2.42", "C 1.09 -2.45 -0.19", "C 2.67 0.28 -0.19"]}, "Bader_charges_and_volumes_in_HSE06": "O -1.75 e and 11.7 Å³; As +0.89 e and 14.2 Å³", "elastic_dipole_eV": {"HSE06": [13.5, 5.2, -1.8, -3.4, 5.9, -7.2], "DD-r²SCAN": [13.9, 5.2, -1.8, -3.5, 6.1, -7.5], "r²SCAN": [14.0, 5.6, -1.5, -3.4, 5.8, -7.2]}, "relaxation_volume_Å3": {"HSE06": 3.8, "DD-r²SCAN": 3.9, "r²SCAN": 4.2}, "relaxation_volume_with_the_Fermi_level_at_the_conduction_band_Å3": {"HSE06": 4.2, "DD-r²SCAN": 4.4, "r²SCAN": 4.6}, "slopes_of_the_formation_energy": {"meV_per_%_of_biaxial_strain": {"(0 0 1)": {"HSE06": -190, "DD-r²SCAN": -194, "r²SCAN": -198}}, "meV_per_%_of_strain_under_uniaxial_stress": {"[1 0 0], [0 1 0]": {"HSE06": -125, "DD-r²SCAN": -129, "r²SCAN": -129}, "[1 1 0]": {"HSE06": 25, "DD-r²SCAN": 27, "r²SCAN": 21}}}}], "levels": [{"transition": "(+3/+2)", "notes": ["These charges' lowest forms are different centres, on unlike sites, along unlike axes or with their parts exchanged. So this level and its shifts hold only if the defect can move from one to the other.", "In r²SCAN it lies outside the gap."], "above_the_valence_band_eV": {"HSE06": 0.07, "DD-r²SCAN": 0.11, "r²SCAN": -0.32}, "growth_of_its_distance_from_the_valence_band_meV_per_GPa": {"HSE06": 9, "DD-r²SCAN": 9, "r²SCAN": 7}, "growth_of_its_distance_from_the_conduction_band_meV_per_GPa": {"HSE06": -7, "DD-r²SCAN": -6, "r²SCAN": -5}}, {"transition": "(+2/+1)", "above_the_valence_band_eV": {"HSE06": 0.58, "DD-r²SCAN": 0.75, "r²SCAN": 0.24}, "growth_of_its_distance_from_the_valence_band_meV_per_GPa": {"HSE06": 4, "DD-r²SCAN": 5, "r²SCAN": 4}, "growth_of_its_distance_from_the_conduction_band_meV_per_GPa": {"HSE06": -2, "DD-r²SCAN": -2, "r²SCAN": -2}}], "agreement_of_the_methods": "Each of the defect's volumes and slopes has 3 methods. Of the 16 that aren't close to zero, they agree on every sign, and their range is a median 13% of the largest size. They agree on the order of the charges' volumes.", "series_in_HSE06": {"hydrostatic_pressure": {"volume_change_%": [-1.5, 0.0, 1.5], "pressure_GPa": [3.6, 0.0, -3.38], "band_gap_eV": [3.153, 3.146, 3.138], "charge_+3": {"change_in_formation_energy_meV": [39, 0, -38], "the_same_at_the_conduction_band_meV": [60, 0, -62], "mean_distance_from_As_to_its_3_nearest_C_Å": [1.847, 1.853, 1.86], "mean_distance_from_O_to_its_3_nearest_Si_Å": [1.94, 1.945, 1.95]}, "charge_+2": {"change_in_formation_energy_meV": [71, 0, -69], "the_same_at_the_conduction_band_meV": [85, 0, -85], "mean_distance_from_O_to_its_3_nearest_Si_Å": [1.836, 1.845, 1.854], "mean_distance_from_As_to_its_3_nearest_C_Å": [1.886, 1.894, 1.903]}, "charge_+1": {"change_in_formation_energy_meV": [85, 0, -83], "the_same_at_the_conduction_band_meV": [92, 0, -91], "mean_distance_from_O_to_its_3_nearest_Si_Å": [1.798, 1.807, 1.816], "mean_distance_from_As_to_its_3_nearest_C_Å": [1.94, 1.949, 1.958]}, "(+3/+2)_between_different_centres_above_the_valence_band_eV": [0.098, 0.066, 0.035], "(+2/+1)_above_the_valence_band_eV": [0.598, 0.585, 0.571]}, "biaxial_strain_on_(0 0 1)": {"strain_%": [-2.0, -1.0, 0.0, 1.0, 2.0], "stress_GPa": [-13.7, -6.58, 0.0, 6.06, 11.62], "volume_change_per_unit_strain": 1.8, "band_gap_eV": [2.986, 3.073, 3.146, 3.145, 3.042], "rise_of_the_valence_top_beyond_its_mean_slope_meV": [13, 3, 0, 64, 161], "charge_+3": {"change_in_formation_energy_meV": [252, 118, 0, 71, 224], "the_same_at_the_conduction_band_meV": [-229, -101, 0, 68, -88], "mean_distance_from_As_to_its_3_nearest_C_Å": [1.823, 1.837, 1.853, 1.873, 1.895], "mean_distance_from_O_to_its_3_nearest_Si_Å": [1.886, 1.912, 1.945, 1.99, 2.048]}, "charge_+2": {"change_in_formation_energy_meV": [413, 205, 0, -82, -104], "the_same_at_the_conduction_band_meV": [93, 59, 0, -84, -312], "mean_distance_from_O_to_its_3_nearest_Si_Å": [1.829, 1.837, 1.845, 1.853, 1.861], "mean_distance_from_As_to_its_3_nearest_C_Å": [1.876, 1.885, 1.894, 1.903, 1.912]}, "charge_+1": {"change_in_formation_energy_meV": [360, 186, 0, -134, -244], "the_same_at_the_conduction_band_meV": [200, 113, 0, -135, -348], "mean_distance_from_O_to_its_3_nearest_Si_Å": [1.791, 1.799, 1.807, 1.816, 1.826], "mean_distance_from_As_to_its_3_nearest_C_Å": [1.928, 1.938, 1.949, 1.959, 1.97]}, "(+3/+2)_between_different_centres_above_the_valence_band_eV": [0.227, 0.153, 0.066, -0.086, -0.261], "notes": ["At +1% and +2%, (+3/+2) lies in the valence band, so the charge +3 isn't stable in the gap there, though the supercell holds it."], "(+2/+1)_above_the_valence_band_eV": [0.532, 0.566, 0.585, 0.532, 0.444]}, "uniaxial_stress_along_[1 0 0]_unless_another_is_named": {"strain_%": [-1.0, 0.0, 1.0], "stress_GPa": [-5.12, 0.0, 4.87], "volume_change_per_unit_strain": 0.71, "band_gap_eV": [3.04, 3.146, 3.069], "rise_of_the_valence_top_beyond_its_mean_slope_meV": [55, 0, 50], "charge_+3": {"change_in_formation_energy_meV": [206, 0, 102], "the_same_at_the_conduction_band_meV": [-113, 0, -130], "mean_distance_from_As_to_its_3_nearest_C_Å": [1.847, 1.853, 1.861], "mean_distance_from_O_to_its_3_nearest_Si_Å": [1.932, 1.945, 1.963]}, "charge_+2": {"direction": ["[1 0 0]", null, "[1 1 0]"], "change_in_formation_energy_meV": [110, 0, -24], "the_same_at_the_conduction_band_meV": [-102, 0, -179], "mean_distance_from_O_to_its_3_nearest_Si_Å": [1.837, 1.845, 1.846], "mean_distance_from_As_to_its_3_nearest_C_Å": [1.889, 1.894, 1.897]}, "charge_+1": {"direction": ["[1 1 0]", null, "[1 0 0]"], "change_in_formation_energy_meV": [27, 0, -84], "the_same_at_the_conduction_band_meV": [-79, 0, -161], "mean_distance_from_O_to_its_3_nearest_Si_Å": [1.8, 1.807, 1.809], "mean_distance_from_As_to_its_3_nearest_C_Å": [1.943, 1.949, 1.952]}, "(+3/+2)_between_different_centres_above_the_valence_band_eV": [-0.029, 0.066, -0.06], "notes": ["At -1% and +1%, (+3/+2) lies in the valence band, so the charge +3 isn't stable in the gap there, though the supercell holds it."], "(+2/+1)_above_the_valence_band_eV": [0.501, 0.585, 0.526]}}, "run_times": ["HSE06 relaxation and search for lower states of the perfect supercell, in the DFT code (400 atoms): 40 s on one H200.", "HSE06 relaxation and search for lower states, in the DFT code, 3 runs (400 atoms): 1,325 to 1,502 s each on 32 vCPUs (AMD EPYC 9755).", "HSE06 relaxations and searches for lower states under strain of the perfect supercell, in the DFT code, 2 runs (400 atoms): 72 to 78 s each on one H200.", "HSE06 relaxations and searches for lower states under strain of the perfect supercell, in the DFT code, 2 runs (400 atoms): 73 to 140 s each on one H100.", "HSE06 relaxations and searches for lower states under strain, in the DFT code, 3 runs (400 atoms): 6,799 to 10,716 s each on 32 vCPUs (AMD EPYC, Intel Xeon).", "DD-r²SCAN relaxation and search for lower states of the perfect supercell, in the DFT code (400 atoms): 55 s on one H200.", "DD-r²SCAN relaxation and search for lower states, in the DFT code, 3 runs (400 atoms): 61 to 84 s each on one H100.", "r²SCAN relaxation and search for lower states of the perfect supercell, in the DFT code (400 atoms): 135 s on 16 vCPUs (AMD EPYC).", "r²SCAN relaxation and search for lower states, in the DFT code, 3 runs (400 atoms): 222 to 357 s each on 16 vCPUs (AMD EPYC, AMD EPYC 9755)."]}